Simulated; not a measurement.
{"series": "Adsorption of Hthd on metals with adsorbed O", "what_changes": "the metal, with its usual cover of O", "about": "These values are gathered from the members' own records, and the series may have further members that aren't given here. A pair of members is compared in the methods that have both. The methods disagree on it if two put it in opposite orders, each by more than any stated margin, and it's otherwise too close to tell if one is within that margin. Signs are counted likewise. A percentage is null where the mean size is within the margin. Agreement between methods doesn't show that they're right.", "quantities": [{"quantity": "adsorption energy, in eV", "methods_and_checks": ["Plane-wave PAW DFT, with one adsorbate in a periodic slab's cell. A learned potential proposed the poses, r²SCAN+rVV10 relaxed the best, and the other functionals took its lowest structure, which they relaxed again on metals and left as it was elsewhere, so another form may be lower in them. Each value is for the lowest structure found in which the adsorbate stays whole, counted from the clean slab and the free adsorbate, and is negative for binding. A member that reacted in every start, or in effect in its lowest structure, is missing. Reactions weren't searched for and no barrier was calculated, so a member with no remark on a lower product may be only metastable too. Members can also differ in their cell, as each one's coverage shows, and unlike surfaces in their slab's thickness and in how fully they're ended."], "members": [{"member": "Mo(110), with half a layer of O in threefold hollows (2×1)", "note": "0.6 per nm²; O bonded to the surface's Mo at 2.24 Å; the search also met a lower product of a reaction, at -2.02 eV in r²SCAN+rVV10; its class is unchecked against measurements", "r²SCAN+rVV10": -1.32, "rev-vdW-DF2": -1.05, "vdW-DF2": -0.94}, {"member": "Ru(0001), with a quarter layer of O in hcp hollows (2×2)", "note": "0.6 per nm²; H bonded to the surface's Ru at 2.04 Å; its class is unchecked against measurements", "r²SCAN+rVV10": -1.38, "rev-vdW-DF2": -1.01, "vdW-DF2": -0.88}, {"member": "W(110), with half a layer of O in threefold hollows (2×1)", "note": "0.6 per nm²; O bonded to the surface's W at 2.21 Å; its class is unchecked against measurements", "r²SCAN+rVV10": -1.22, "rev-vdW-DF2": -0.95, "vdW-DF2": -0.84}], "agreement": {"margin": 0.05, "all methods": {"on_each_member's_sign": {"agree": 3, "disagree": 0}, "on_each_pair's_order": {"agree": 1, "disagree": 1, "too_close_to_tell": 1}}, "rev-vdW-DF2 against r²SCAN+rVV10": {"on_each_member's_sign": {"agree": 3, "disagree": 0}, "on_each_pair's_order": {"agree": 2, "disagree": 0, "too_close_to_tell": 1}, "mean_difference": 0.303, "mean_absolute_difference_as_percent_of_the_mean_size": 23.2, "mean_absolute_difference_in_changes_between_members_as_percent_of_their_mean_size": 62.5}, "vdW-DF2 against r²SCAN+rVV10": {"on_each_member's_sign": {"agree": 3, "disagree": 0}, "on_each_pair's_order": {"agree": 1, "disagree": 1, "too_close_to_tell": 1}, "mean_difference": 0.42, "mean_absolute_difference_as_percent_of_the_mean_size": 32.1, "mean_absolute_difference_in_changes_between_members_as_percent_of_their_mean_size": 75.0}}}]}